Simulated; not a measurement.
{"formula": "FrFeS2", "space_group": "C2/c", "property": "orbital make-up of the electronic states", "method": {"name": "r²SCAN+rVV10, with Löwdin's projections of the states", "program": "our DFT code", "known_error": "In our tests on 61 crystals, our DFT code and VASP agreed within 0.05 eV on a centre and 1 point on a share nine times in ten, but another choice of orbitals often changes a share by 10 to 60% of itself, and typically moves a centre by 0.1 eV, or by 0.3 for an early metal's d and 0.7 for a metal's p."}, "notes": ["Our DFT code projects the states on free atoms' orbitals, made orthogonal by Löwdin's method, and our own script averages over energy, so counts and shares are approximate.", "A shell's centre is the mean energy of the middle 80% of its filled states, over all its element's atoms, and its marks are the means around their 10% and 90% points. Its count includes its share of the bonds, so a formally empty shell has one too.", "Energies are from the valence-band top, and states are counted down to −12 eV, or −17 for S 3p. A shell may have gaps between its marks, so its centre is a mean and needn't be a level. Weight in a distant band can pull a mark far out, and the centre too.", "The shares of the highest filled and the lowest empty state are means over any states that are degenerate with them. Those within 0.3 eV can differ, since a flatter band nearby can outweigh that state.", "The rest of the states lies in shells that aren't named, such as most elements' outer s, or in no orbital, as between the atoms. Most metals' empty p shells aren't projected on, so their neighbours' counts and shares take in part of that weight.", "The values leave out spin–orbit coupling.", "The remaining notes are on the crystal's structure and ground state.", "Nearly all the compounds of Fr from which the hull is built are copies of like elements' compounds, so a missing competing phase is likelier than usual.", "Without a U, the gap in r²SCAN+rVV10 of a compound with moments on an open d shell can be several times too narrow.", "r²SCAN+rVV10 can choose the wrong magnetic order, or give one to a crystal that really has none."], "structure": {"cell": {"a": 7.545, "b": 12.352, "c": 5.511, "beta": 111.13}, "sites": [["Fr", "4e", 0, 0.147, 0.25], ["Fe", "4e", 0, 0.5013, 0.25], ["S", "8f", 0.1781, 0.4002, 0.0901]], "relaxed_in": "r²SCAN+rVV10", "starting_structure": "a guess, made by putting other elements into another crystal's structure, with its cell estimated from like compounds, by learned potentials and a fit to DFT's volumes"}, "values": {"filled_shells": {"Fe 3d": {"electrons_per_atom": 6.2, "centre_eV": -3.58, "lower_mark_eV": -4.8, "upper_mark_eV": -1.1}, "S 3p": {"electrons_per_atom": 4.9, "centre_eV": -2.39, "lower_mark_eV": -4.6, "upper_mark_eV": -0.6}}, "shares_within_0.3_eV_of_the_valence_band_top_percent": {"S 3p": 79, "Fe 3d": 17, "the rest": 3}, "shares_within_0.3_eV_of_the_conduction_band_bottom_percent": {"Fe 3d": 80, "S 3p": 15, "the rest": 5}, "shares_of_the_highest_filled_state_percent": {"S 3p": 82, "Fe 3d": 16, "the rest": 2}, "shares_of_the_lowest_empty_state_percent": {"Fe 3d": 85, "S 3p": 8, "the rest": 7}}, "ground_state": {"method": "r²SCAN+rVV10", "program": "our DFT code", "energy_above_hull_meV_per_atom": 0, "magnetic_order": "antiferromagnetic"}, "run_times": {"this_property": ["Our DFT code, r²SCAN+rVV10 single point with density of states (8 atoms, 80 k-points, 891-point k-mesh for the density of states, spin-polarised): 2.5 min on 16 vCPUs (Intel Xeon)."]}}